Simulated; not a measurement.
{"formula": "NaRaPS4", "space_group": "P2_1/m", "property": "band gap", "method": {"name": "HSE06, without phonons or spin–orbit coupling, but for the values that name the coupling", "program": "dft", "known_error": "In our tests on 150 semiconductors to which it gave 1 to 4 eV, HSE06 missed the measured gap by 0.3 eV on average, and was up to about 1 eV too narrow in ionic ones."}, "notes": ["The change that spin–orbit coupling makes to the gap is from HSE06 made self-consistent with it.", "Coordinates of k are in the reciprocal axes of the conventional cell.", "The remaining notes are on the crystal's structure and ground state.", "Nearly all the compounds of Ra from which the hull is built are copies of like elements' compounds, so a missing competing phase is likelier than usual."], "values": {"band_gap_eV": 3.46, "gap_type": "indirect", "valence_top_at": "zone-boundary point k = (0.5, 0, −0.5)", "conduction_bottom_at": "zone-boundary point k = (0.5, 0, 0)", "least_direct_gap_eV": 3.51, "least_direct_gap_at": "zone-boundary point k = (0.5, 0, 0)", "band_gap_with_spin_orbit_eV": 3.46, "least_direct_gap_with_spin_orbit_eV": 3.5}, "structure": {"cell": {"a": 6.745, "b": 6.689, "c": 8.812, "beta": 102.01}, "sites": [["Na", "2e", 0.2157, 0.25, 0.0297], ["Ra", "2e", 0.2256, 0.25, 0.5367], ["P", "2e", 0.8001, 0.25, 0.7311], ["S", "2e", 0.5787, 0.25, 0.8537], ["S", "2e", 0.6921, 0.25, 0.492], ["S", "4f", 0.0161, 0.5045, 0.2205]], "relaxed_in": "r²SCAN+rVV10", "starting_structure": "a guess, made by putting other elements into another crystal's structure, with its cell estimated from like compounds, by learned potentials and a fit to DFT's volumes"}, "ground_state": {"method": "r²SCAN+rVV10", "program": "dft", "energy_above_hull_meV_per_atom": 45, "band_gap_eV": 2.71, "band_gap_with_spin_orbit_eV": 2.71, "magnetic_order": "none"}, "run_times": {"this_property": ["HSE06 single point with band energies, 2 runs (14 atoms): 21 s (12 k-points, bands at 3 k-points) and 30 s (24 k-points, bands at 4 k-points) on 16 vCPUs (Intel Xeon).", "HSE06+SOC single point with band energies (14 atoms, 12 k-points, bands at 3 k-points): 7.7 min on 32 vCPUs (Intel Xeon).", "Together these used 4.3 vCPU-hours."]}}